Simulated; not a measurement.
{"formula": "Sc2PtGa", "space_group": "P2_1/m", "property": "plasma frequency and Fermi velocity", "method": {"name": "r²SCAN", "program": "The DFT code and BoltzTraP2 26.3.1", "known_error": "In our tests on 28 metals, its plasma frequencies missed the measured ones by 13% in the median and were mostly too high, most of all in the magnets Fe and FeSn, at 1.7 and 2.6 times the measured."}, "notes": ["BoltzTraP2 interpolated the bands from 392 irreducible k-points. The sums over the Fermi surface are at 300 K, without spin–orbit coupling. The plasma frequency is Drude's, unscreened. All electrons are taken to have one mean free path λ, which isn't calculated. Correlations that make electrons heavier are left out."], "caution": "The crystal's structure or ground state is in some doubt; see the notes after the results.", "values": {"plasma_frequency_eV": 3.16, "rms_fermi_velocity_1e5_m_per_s": 4.14, "resistivity_times_mean_free_path_1e-16_ohm_m2": 21.8, "lowest_plasma_frequency_eV": 2.12, "highest_plasma_frequency_eV": 4.29, "resistivity_times_mean_free_path_along_best_axis_1e-16_ohm_m2": 12.6, "resistivity_times_mean_free_path_along_worst_axis_1e-16_ohm_m2": 41.0}, "structure": {"cell": {"a": 5.622, "b": 4.43, "c": 6.662, "beta": 115.18}, "sites": [["Sc", "2e", 0.1774, 0.25, 0.4098], ["Sc", "2e", 0.2417, 0.25, 0.9066], ["Pt", "2e", 0.6426, 0.25, 0.3099], ["Ga", "2e", 0.6829, 0.25, 0.7875]], "relaxed_in": "r²SCAN", "starting_structure": "a guess, made by putting other elements into another crystal's structure, and relaxing or resizing it with learned potentials"}, "ground_state": {"method": "r²SCAN", "program": "dft", "energy_above_hull_meV_per_atom": 0, "magnetic_order": "none"}, "notes_on_the_results": {"notes": ["The plasma frequency is 4.29 eV at 2° from c, 2.67 along b and 2.12 at 2° from the normal to the bc plane, with a root mean square of 3.16. On their own k-mesh, these sums have 0.42 states per eV and atom at the Fermi level.", "The resistivity times λ is 12.6 × 10⁻¹⁶ Ω m² at 2° from c, 29.3 along b and 41.0 at 2° from the normal to the bc plane, with a harmonic mean of 21.8.", "The remaining notes are on the crystal's structure and ground state.", "Learned potentials relaxed some other structures of this formula and put them higher, and DFT didn't calculate them, so one may still be lower."]}, "run_times": {"this_property": ["r²SCAN single point with band energies, 3 runs (8 atoms, 300 k-points): from 13 s (bands at 320 k-points) to 16 s (bands at 144 k-points) on 16 vCPUs (AMD EPYC), summing to 44 s.", "BoltzTraP2, band interpolation and Boltzmann transport, 2 runs (8 atoms, 4 bands): 4 s (144 irreducible k-points) and 6 s (392 irreducible k-points) on 4 vCPUs (Intel Xeon).", "Together these used 12 vCPU-minutes."]}}